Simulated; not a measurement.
{"series": "Single impacts of Xe at 6.8 eV on bare Pt(111), aimed at point 21 of an evenly scattered sequence", "what_changes": "the angle from the normal", "about": "These values are gathered from the members' own records, and the series may have further members that aren't given here. A pair of members is compared in the methods that have both. The methods disagree on it if two put it in opposite orders, each by more than any stated margin, and it's otherwise too close to tell if one is within that margin. Signs are counted likewise. A percentage is null where the mean size is within the margin. Agreement between methods doesn't show that they're right.", "quantities": [{"quantity": "the share of its energy that the projectile takes away, in %", "methods_and_checks": ["Each value is from one trajectory of a neutral atom into a slab at rest, by Born–Oppenheimer dynamics in VASP in the functional that is named. In r²SCAN this method passed our check against measured scattering and trapping of noble gases on Pt and W, which doesn't test damage or sputtering. The periodic cells are small, which can change what leaves and the damage. Such cells were tested against much larger ones with Ar, on a learned potential. Where either cell lost an atom off its top, both lost as many in about 70%. The counts of broken bonds differed by 28% of their mean. Bonds are judged by distance."], "members": [{"member": "30°", "note": "In r²SCAN: The Xe is reflected, and keeps 3.42 eV (50.3% of its energy). Nothing else leaves within 414 fs. No bond is left broken or new.", "r²SCAN": 50.3}, {"member": "45°", "note": "In r²SCAN: The Xe is reflected, and keeps 4.62 eV (68.0% of its energy). Nothing else leaves within 415 fs. No bond is left broken or new.", "r²SCAN": 68.0}]}, {"quantity": "the projectile's greatest depth beneath the host's highest atom, in Å", "methods_and_checks": ["Each value is from one trajectory of a neutral atom into a slab at rest, by Born–Oppenheimer dynamics in VASP in the functional that is named. In r²SCAN this method passed our check against measured scattering and trapping of noble gases on Pt and W, which doesn't test damage or sputtering."], "members": [{"member": "30°", "r²SCAN": -1.9}, {"member": "45°", "r²SCAN": -2.01}]}, {"quantity": "the greatest kinetic energy of any of the slab's atoms, in eV", "methods_and_checks": ["Each value is from one trajectory of a neutral atom into a slab at rest, by Born–Oppenheimer dynamics in VASP in the functional that is named. In r²SCAN this method passed our check against measured scattering and trapping of noble gases on Pt and W, which doesn't test damage or sputtering."], "members": [{"member": "30°", "r²SCAN": 1.94}, {"member": "45°", "r²SCAN": 1.05}]}, {"quantity": "the potential energy at the step with the greatest force on the projectile, in eV", "methods_and_checks": ["Single points in VASP on structures from one r²SCAN trajectory for each member, counted from the slab at rest and the projectile far away. All the methods share those structures, and what an impact leaves is partly chance, so their agreement doesn't make a jump between members a trend. No such energy has been checked against a measurement."], "members": [{"member": "30°", "r²SCAN": 3.15, "r²SCAN+rVV10": 2.83, "PBEsol": 2.65, "RPBE": 3.94}, {"member": "45°", "r²SCAN": 2.12, "r²SCAN+rVV10": 1.81, "PBEsol": 1.69, "RPBE": 2.85}], "agreement": {"margin": 0.2, "all methods": {"on_each_member's_sign": {"agree": 2, "disagree": 0}, "on_each_pair's_order": {"agree": 1, "disagree": 0}}, "r²SCAN+rVV10 against r²SCAN": {"on_each_member's_sign": {"agree": 2, "disagree": 0}, "on_each_pair's_order": {"agree": 1, "disagree": 0}, "mean_difference": -0.315, "mean_absolute_difference_as_percent_of_the_mean_size": 12.0, "mean_absolute_difference_in_changes_between_members_as_percent_of_their_mean_size": 1.0}, "PBEsol against r²SCAN": {"on_each_member's_sign": {"agree": 2, "disagree": 0}, "on_each_pair's_order": {"agree": 1, "disagree": 0}, "mean_difference": -0.465, "mean_absolute_difference_as_percent_of_the_mean_size": 17.6, "mean_absolute_difference_in_changes_between_members_as_percent_of_their_mean_size": 6.8}, "RPBE against r²SCAN": {"on_each_member's_sign": {"agree": 2, "disagree": 0}, "on_each_pair's_order": {"agree": 1, "disagree": 0}, "mean_difference": 0.76, "mean_absolute_difference_as_percent_of_the_mean_size": 28.8, "mean_absolute_difference_in_changes_between_members_as_percent_of_their_mean_size": 5.8}}}]}